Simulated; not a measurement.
{"formula": "Li2Cu2PoO6", "space_group": "C2/m", "property": "magnetic ground state among collinear orders", "method": {"name": "r²SCAN", "program": "dft", "known_error": "On insulators without a U in our tests, it told rightly whether a magnet has a net moment or is an antiferromagnet in 124 of 135, missed measured ordered moments by 0.4 μB on average, and gave an order to 9 of 22 that really have none."}, "notes": ["The moments are spins alone, and a site's is that within a sphere whose radius is about 0.4 of its atom's shortest bond.", "A label such as O1 counts that element's sites, in the structure's order.", "The values with spin–orbit coupling rest on a further run, with no atom moved and the spins started along c. All the others leave it out.", "Nearly all the compounds of Po from which the hull is built are copies of like elements' compounds, so a missing competing phase is likelier than usual."], "caution": "Some of these results are doubtful; see the notes after them.", "structure": {"cell": {"a": 5.824, "b": 8.816, "c": 5.457, "beta": 115.09}, "sites": [["Li", "4g", 0, 0.2133, 0], ["Cu", "4h", 0, 0.3379, 0.5], ["Po", "2c", 0, 0, 0.5], ["O", "4i", 0.2561, 0, 0.3229], ["O", "8j", 0.1868, 0.1775, 0.7487]], "relaxed_in": "r²SCAN", "starting_structure": "a guess, made by putting other elements into another crystal's structure, with its cell estimated from like compounds, by learned potentials and a fit to DFT's volumes"}, "values": {"magnetic_order": "antiferromagnetic", "kind_of_order_is_decided_in_this_method": true, "net_moment_μB_per_formula_unit": 0.0, "site_moments_μB": {"Cu": [0.64, -0.64], "O1": [0.14, -0.14], "O2": [0.09, -0.09]}, "with_spin_orbit": {"sizes_of_spin_moments_μB": {"Cu": 0.63}}, "without_it_on_the_same_k_points": {"sizes_of_spin_moments_μB": {"Cu": 0.64}}, "list_of_orders": [{"order": "the ground state's order (spins opposed in none of the Cu–Cu pairs at 2.86 Å, half at 3.30 Å and all at 5.46 Å)", "energy_meV_per_magnetic_atom": -9.4}, {"order": "spins opposed in none of the Cu–Cu pairs at 2.86 Å, half at 3.30 Å and none at 5.46 Å", "energy_meV_per_magnetic_atom": -9.4}, {"order": "spins opposed in all of the Cu–Cu pairs at 2.86 Å, all at 3.30 Å and all at 5.46 Å", "energy_meV_per_magnetic_atom": -7.3}, {"order": "spins opposed in all of the Cu–Cu pairs at 2.86 Å, all at 3.30 Å and none at 5.46 Å", "energy_meV_per_magnetic_atom": -7.0}, {"order": "parallel spins", "energy_meV_per_magnetic_atom": 0}]}, "ground_state": {"method": "r²SCAN", "program": "dft", "energy_above_hull_meV_per_atom": 86}, "notes_on_the_results": {"notes": ["By their coarse meshes of k-points, the list's energies can be several meV off.", "Spins are parallel out to 2.86 Å, and opposed in half of the Cu–Cu pairs at 3.30 Å. The spins form (1 1 −1) layers 1.4 to 2.8 Å apart, two up and two down.", "This is the lowest state found from 13 collinear starts. The list's distances and energies, per Cu, are from rougher runs with fewer k-points, on the structure relaxed from parallel spins. With the full k-points, and relaxed only where that promised a gain, this state lies 9.4 meV per Cu below parallel spins. Relaxing this order promised next to no gain, so its structure is the one to which the parallel start relaxed. The list leaves out further states, from −4.1 up.", "Without a U, the gap in r²SCAN of a compound with moments on an open d shell can be several times too narrow."]}}